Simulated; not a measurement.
{"material": "Pmn2₁ Cu₂HgSiSe₄(110) on I4₁/amd TbAsO₄(110)", "family": "junctions of semiconductors and insulators", "design": {"substrate": "TbAsO4", "film": "Cu2HgSiSe4", "fit": 1}, "method": "One abrupt interface between two stoichiometric slabs in vacuum, at 0 K, with the film strained to the substrate. Indices are on the axes of each space group's standard setting. Each crystal was relaxed beforehand in r²SCAN+rVV10 in VASP. The learned potential PET-MAD ranked its faces and endings, and with D3 chose the arrangement, and but for magnetic metals and some other magnets set the film's thinning and inner displacements and each slab's far face, which DFT holds as they are. r²SCAN+rVV10 in our DFT code (PAW, 480 eV, dipole correction) relaxed up to 6 Å on each side of the interface, and the same atoms of each slab alone, for up to three pairs of endings. The values are those of the pair with the highest work of separation less the cost of its two cuts, which is the potential's less what the bare slabs gain in DFT. Band edges are those of the unstrained bulk crystals in HSE06, plus any spin–orbit shift from r²SCAN in VASP, lined up by the atoms' potentials in each slab's middle, and followed to the interface along any field there.", "check_against_measurements": {"summary": "The valence offsets were compared with published measurements on 103 pairs, whatever face was measured, and the conduction offsets on 40, many of them derived from measured gaps. They were 0.91 and 0.93 eV off (root mean square). Half of the valence offsets were within 0.38 eV, but 19 missed by over 1 eV, and the worst by 3.9 eV. Sorted afterwards, those with a face that is said to be made neutral by a partly filled plane, or with a warning of a field, did no better than predicting no change, and those with a gap of over 6 eV were about 1.2 eV off. The work and the dipole are unchecked. About a fifth of the library was added after this comparison: most of its magnets, ordered alloys and semimetals, every crystal of over 24 atoms, and those with Pr, Nd or a noble gas.", "properties": {"valence offset": {"bar": "missed, with a mean error in a change of 0.92 eV, against a bar of 0.35 and 1.76 for predicting no change", "least_change_taken_as_resolved": "0.95 eV"}, "conduction offset": {"bar": "missed, with a mean error in a change of 0.70 eV, against a bar of 0.35 and 1.42 for predicting no change", "least_change_taken_as_resolved": "0.95 eV"}}}, "known_limit": "Where our DFT code holds a lanthanide's 4f shell in the core, it uses pslibrary's PAW files with an added f projector. That projector was set by agreement with VASP, so a repeat in VASP isn't wholly independent.", "warnings": ["Spin–orbit coupling may close or invert Cu₂HgSiSe₄'s gap, which these edges don't allow for, so they may be out by a few tenths of an eV.", "The 4f electrons of Tb are held in the core, as for a trivalent atom, by pslibrary's PAW files with an added f projector that was set by agreement with VASP.", "Nothing tests how far the two crystals would react in time, or whether this interface could be grown. Other faces, endings or oxygen contents can give very different values."], "substrate": {"formula": "TbAsO4", "space_group": "I4_1/amd", "lattice_lengths_A": [7.066, 7.066, 6.319], "face": "(110)", "cells_in_the_ending": 1, "outer_planes_before_relaxing": "O₂, TbAs at 0.9 Å, O₂ at 1.8 Å, O₂ at 2.5 Å", "on_the_relaxed_bare_face": "each element's outermost atom lies at a depth of 0.0 Å for O, 0.8 Å for As and 1.1 Å for Tb", "hse06_gap_eV": 6.0, "r2scan_rvv10_gap_without_spin_orbit_coupling_eV": 4.71, "spin_orbit_coupling_included": true, "bare_ionisation_energy_eV": 9.16, "bare_electron_affinity_eV": 3.16}, "film": {"formula": "Cu2HgSiSe4", "space_group": "Pmn2_1", "lattice_lengths_A": [8.003, 6.772, 6.574], "face": "(110)", "cells_in_the_ending": 1, "outer_planes_before_relaxing": "HgSe, CuSe at 0.4 Å, CuSe at 1.3 Å, SiSe at 1.8 Å", "on_the_relaxed_bare_face": "each element's outermost atom lies at a depth of 0.0 Å for Se, 0.6 Å for Hg, 1.1 Å for Cu and 1.8 Å for Si", "note": "The lattice lengths are the unstrained crystal's, and the bare levels the strained film's.", "hse06_gap_eV": 1.04, "r2scan_rvv10_gap_without_spin_orbit_coupling_eV": 0.31, "spin_orbit_coupling_included": true, "bare_ionisation_energy_eV": 5.18, "bare_electron_affinity_eV": 4.14}, "fit": "1 cell of Cu₂HgSiSe₄(110) on 2 of TbAsO₄(110), with [001] along [001], in 63.1 Å² and 176 atoms; the film is strained by −3.9% and −4.7% in the plane and +4.6% along its normal", "values": {"valence_offset_eV": 3.52, "conduction_offset_eV": -1.44, "work_of_separation_J_per_m2": 0.45, "shortest_distance_across_A": 2.12, "interface_dipole_eV": -0.46, "alignment": "straddling (type I), with the lower conduction edge in Cu₂HgSiSe₄ and the higher valence edge in Cu₂HgSiSe₄"}, "standard_errors": {}, "definitions": {"valence_offset_eV": "The film's valence edge less the substrate's.", "conduction_offset_eV": "The film's conduction edge less the substrate's.", "work_of_separation_J_per_m2": "The energy to part the interface into two relaxed slabs, with the film still strained.", "shortest_distance_across_A": "The shortest distance between an atom of the substrate and one of the film.", "interface_dipole_eV": "How far joining raises the film's levels against the substrate's, from where a common vacuum level puts them."}, "search": ["the learned potential PET-MAD, with D3's dispersion, relaxed 32 placings, and has a work of separation of 0.47 J/m² for this one", "TbAsO₄ ends, before relaxing and in one cell of its face, in O₂, TbAs at 0.9 Å, O₂ at 1.8 Å, O₂ at 2.5 Å", "Cu₂HgSiSe₄ ends, before relaxing and in one cell of its face, in HgSe, CuSe at 0.4 Å, CuSe at 1.3 Å, SiSe at 1.8 Å", "the potential has no spin, and was given Y in place of Tb"], "other_endings": [], "bonding": "shortest distance across 2.12 Å (Cu–O, the film's atom first); contacts within 1.17 times their covalent radii and 0.7 Å of both atoms' shortest: Cu–O 1.6 per nm² at 2.12 Å, Se–Tb 3.2 per nm² at 2.99–3.12 Å", "structure": {"cell_A": [[3.377, 5.341, 0.0], [-8.446, 5.341, 0.0], [0.0, 0.0, 60.48]], "symbols": "O O Tb As O O O O Tb As O O O O Tb As O O O O Tb As O O O O Tb As O O O O Tb As O O O O Tb As O O O O Tb As O O O O Tb As O O O O Tb As O O O O Tb As O O O O Tb As O O O O Tb As O O O O Tb As O O O O Tb As O O O O Tb As O O Hg Se Cu Se Cu Se Si Se Se Si Se Cu Se Cu Se Hg Hg Se Cu Se Cu Se Si Se Se Si Se Cu Se Cu Se Hg Hg Se Cu Se Cu Se Si Se Se Si Se Cu Se Cu Se Hg Hg Se Cu Se Cu Se Si Se Se Si Se Cu Se Cu Se Hg Hg Se Cu Se Cu Se Si Se Se Si Se Cu Se Cu Se Hg", "substrate_atoms": 96, "positions_from_the_learned_potential_A": [[-3.83, 6.55, 6.81], [-1.22, 4.13, 6.8], [-5.49, 5.34, 7.88], [-1.27, 2.67, 7.64], [-5.2, 7.67, 8.6], [0.13, 3.02, 8.62], [-7.08, 5.76, 9.37], [2.01, 4.92, 9.38], [1.69, 2.67, 10.23], [-0.0, 0.0, 10.27], [-0.17, 1.41, 11.17], [-4.9, 9.27, 11.16], [0.6, 3.93, 11.82], [-5.66, 6.75, 11.82], [-1.27, 2.67, 12.73], [-5.49, 5.34, 12.73], [-0.94, 4.9, 13.64], [-4.13, 5.79, 13.64], [-5.4, 8.46, 14.32], [0.33, 2.23, 14.32], [0.0, 0.0, 15.23], [1.69, 2.67, 15.23], [1.51, 4.09, 16.14], [-6.58, 6.59, 16.14], [-3.62, 6.59, 16.82], [-1.45, 4.09, 16.82], [-5.49, 5.34, 17.73], [-1.27, 2.67, 17.73], [-5.16, 7.57, 18.64], [0.09, 3.11, 18.64], [-7.09, 5.79, 19.32], [2.02, 4.9, 19.32], [1.69, 2.67, 20.23], [0.0, 0.0, 20.23], [-0.17, 1.39, 21.17], [-4.89, 9.26, 21.12], [0.63, 3.91, 21.88], [-5.67, 6.74, 21.78], [-1.26, 2.68, 22.73], [-5.51, 5.34, 22.69], [-0.96, 4.92, 23.62], [-4.18, 5.81, 23.62], [-5.42, 8.43, 24.27], [0.26, 2.23, 24.44], [-5.04, 10.61, 25.13], [-6.7, 7.84, 25.25], [1.75, 3.8, 26.35], [-6.53, 6.34, 25.94], [-1.3, 1.21, 6.81], [-3.76, 9.47, 6.8], [0.42, 5.34, 7.88], [-3.8, 8.01, 7.64], [-2.67, 2.33, 8.6], [-2.41, 8.36, 8.62], [-1.17, 5.76, 9.37], [-3.91, 4.92, 9.38], [-4.22, 2.67, 10.23], [-2.54, 5.34, 10.27], [-2.7, 6.75, 11.17], [-2.36, 3.93, 11.16], [-5.32, 3.93, 11.82], [0.25, 6.75, 11.82], [-3.8, 8.01, 12.73], [0.42, 5.34, 12.73], [-6.85, 4.9, 13.64], [1.78, 5.79, 13.64], [-2.87, 3.11, 14.32], [-2.2, 7.57, 14.32], [-2.53, 5.34, 15.23], [-4.22, 2.67, 15.23], [-4.4, 4.09, 16.14], [-0.67, 6.59, 16.14], [-1.09, 1.25, 16.82], [-3.98, 9.43, 16.82], [0.42, 5.34, 17.73], [-3.8, 8.01, 17.73], [-2.63, 2.23, 18.64], [-2.44, 8.46, 18.64], [-1.18, 5.79, 19.32], [-3.89, 4.9, 19.32], [-4.22, 2.67, 20.23], [-2.53, 5.34, 20.23], [-2.7, 6.74, 21.15], [-2.35, 3.93, 21.14], [-5.3, 3.92, 21.82], [0.28, 6.74, 21.83], [-3.82, 8.01, 22.67], [0.43, 5.34, 22.75], [-6.91, 4.91, 23.53], [1.74, 5.79, 23.73], [-2.9, 3.21, 24.21], [-2.31, 7.68, 24.36], [-2.55, 5.41, 25.12], [-4.25, 2.81, 25.18], [-4.32, 4.2, 26.09], [-0.67, 6.68, 25.97], [-6.28, 6.7, 53.09], [-3.61, 9.67, 53.68], [2.92, 4.96, 52.53], [1.02, 3.64, 52.96], [-2.99, 4.56, 51.63], [-4.01, 2.71, 52.49], [-2.72, 8.58, 51.85], [-3.99, 6.69, 51.69], [-1.02, 1.29, 51.02], [0.27, 3.15, 50.85], [-1.02, 4.97, 50.49], [0.09, 7.12, 50.45], [-6.15, 4.29, 49.77], [-5.14, 6.43, 49.62], [1.73, 2.81, 49.12], [-5.26, 10.35, 49.09], [-2.08, 4.54, 48.16], [-3.47, 2.32, 48.12], [-2.3, 8.4, 47.74], [-3.76, 6.56, 47.61], [0.76, 2.72, 46.94], [-0.46, 0.73, 46.65], [0.72, 6.52, 46.32], [-0.43, 4.58, 46.1], [-5.93, 4.31, 45.77], [-4.69, 6.19, 45.55], [-6.03, 7.98, 45.21], [-4.75, 9.93, 44.93], [-2.73, 2.16, 44.25], [-1.68, 4.27, 44.13], [-3.3, 5.94, 43.75], [-1.89, 8.15, 43.69], [1.45, 2.31, 42.75], [-8.39, 5.43, 42.72], [1.23, 6.17, 42.33], [-0.24, 4.33, 42.2], [-4.16, 5.83, 41.53], [-5.38, 3.84, 41.25], [-4.2, 9.63, 40.91], [-5.35, 7.69, 40.69], [-2.4, 2.08, 40.36], [-1.16, 3.96, 40.14], [-2.5, 5.75, 39.8], [-1.22, 7.71, 39.53], [-7.65, 5.27, 38.84], [-6.6, 7.38, 38.72], [0.22, 3.71, 38.34], [1.63, 5.92, 38.28], [-3.47, 5.43, 37.35], [-4.86, 3.2, 37.31], [-3.69, 9.28, 36.93], [-5.16, 7.45, 36.8], [-0.63, 3.61, 36.12], [-1.86, 1.61, 35.84], [-0.68, 7.4, 35.5], [-1.83, 5.46, 35.28], [-7.32, 5.19, 34.95], [-6.09, 7.07, 34.74], [1.02, 3.52, 34.39], [2.3, 5.48, 34.12], [-4.12, 3.05, 33.44], [-3.08, 5.15, 33.31], [-4.69, 6.82, 32.94], [-3.29, 9.01, 32.93], [-0.03, 3.31, 31.92], [-1.35, 1.03, 31.92], [-0.22, 7.02, 31.52], [-1.77, 5.21, 31.31], [-5.16, 6.78, 30.53], [-6.66, 4.84, 30.58], [2.97, 5.21, 30.18], [1.83, 3.26, 30.06], [-3.99, 2.84, 29.5], [-2.76, 4.75, 29.26], [-4.05, 6.42, 28.46], [-2.98, 8.16, 29.48], [-0.34, 0.87, 28.13], [0.73, 3.12, 28.04], [-1.29, 4.29, 27.6], [0.44, 6.26, 28.04]], "relaxed_positions_A": [[-3.83, 6.55, 6.81], [-1.22, 4.13, 6.8], [-5.49, 5.34, 7.88], [-1.27, 2.67, 7.64], [-5.2, 7.67, 8.6], [0.13, 3.02, 8.62], [-7.08, 5.76, 9.37], [2.01, 4.92, 9.38], [1.69, 2.67, 10.23], [-0.0, 0.0, 10.27], [-0.17, 1.41, 11.17], [-4.9, 9.27, 11.16], [0.6, 3.93, 11.82], [-5.66, 6.75, 11.82], [-1.27, 2.67, 12.73], [-5.49, 5.34, 12.73], [-0.94, 4.9, 13.64], [-4.13, 5.79, 13.64], [-5.4, 8.46, 14.32], [0.33, 2.23, 14.32], [0.0, 0.0, 15.23], [1.69, 2.67, 15.23], [1.51, 4.09, 16.14], [-6.58, 6.59, 16.14], [-3.62, 6.59, 16.82], [-1.45, 4.09, 16.82], [-5.49, 5.34, 17.73], [-1.27, 2.67, 17.73], [-5.16, 7.57, 18.64], [0.09, 3.11, 18.64], [-7.09, 5.79, 19.32], [2.02, 4.9, 19.32], [1.69, 2.67, 20.23], [0.0, 0.0, 20.23], [-0.18, 1.4, 21.15], [-4.89, 9.25, 21.1], [0.64, 3.92, 21.88], [-5.68, 6.74, 21.77], [-1.27, 2.68, 22.76], [-5.52, 5.34, 22.7], [-0.97, 4.92, 23.62], [-4.18, 5.82, 23.62], [-5.43, 8.44, 24.25], [0.25, 2.24, 24.45], [-5.05, 10.6, 25.18], [-6.7, 7.85, 25.25], [1.76, 3.8, 26.34], [-6.51, 6.33, 25.92], [-1.3, 1.21, 6.81], [-3.76, 9.47, 6.8], [0.42, 5.34, 7.88], [-3.8, 8.01, 7.64], [-2.67, 2.33, 8.6], [-2.41, 8.36, 8.62], [-1.17, 5.76, 9.37], [-3.91, 4.92, 9.38], [-4.22, 2.67, 10.23], [-2.54, 5.34, 10.27], [-2.7, 6.75, 11.17], [-2.36, 3.93, 11.16], [-5.32, 3.93, 11.82], [0.25, 6.75, 11.82], [-3.8, 8.01, 12.73], [0.42, 5.34, 12.73], [-6.85, 4.9, 13.64], [1.78, 5.79, 13.64], [-2.87, 3.11, 14.32], [-2.2, 7.57, 14.32], [-2.53, 5.34, 15.23], [-4.22, 2.67, 15.23], [-4.4, 4.09, 16.14], [-0.67, 6.59, 16.14], [-1.09, 1.25, 16.82], [-3.98, 9.43, 16.82], [0.42, 5.34, 17.73], [-3.8, 8.01, 17.73], [-2.63, 2.23, 18.64], [-2.44, 8.46, 18.64], [-1.18, 5.79, 19.32], [-3.89, 4.9, 19.32], [-4.22, 2.67, 20.23], [-2.53, 5.34, 20.23], [-2.71, 6.75, 21.13], [-2.34, 3.93, 21.12], [-5.29, 3.92, 21.82], [0.27, 6.74, 21.83], [-3.82, 8.01, 22.69], [0.42, 5.34, 22.76], [-6.93, 4.91, 23.52], [1.74, 5.8, 23.73], [-2.91, 3.21, 24.22], [-2.32, 7.69, 24.37], [-2.56, 5.42, 25.17], [-4.25, 2.81, 25.2], [-4.32, 4.2, 26.11], [-0.68, 6.67, 25.99], [-6.27, 6.71, 53.09], [-3.59, 9.68, 53.68], [2.93, 4.97, 52.53], [1.04, 3.65, 52.96], [-2.97, 4.57, 51.63], [-3.99, 2.72, 52.5], [-2.7, 8.59, 51.85], [-3.97, 6.7, 51.69], [-1.0, 1.3, 51.02], [0.29, 3.16, 50.85], [-1.0, 4.98, 50.49], [0.11, 7.13, 50.46], [-6.14, 4.3, 49.78], [-5.12, 6.44, 49.62], [1.74, 2.82, 49.12], [-5.24, 10.35, 49.09], [-2.06, 4.55, 48.16], [-3.45, 2.33, 48.13], [-2.28, 8.41, 47.74], [-3.75, 6.57, 47.61], [0.78, 2.73, 46.94], [-0.45, 0.74, 46.66], [0.74, 6.53, 46.32], [-0.41, 4.58, 46.1], [-5.91, 4.32, 45.77], [-4.67, 6.2, 45.55], [-6.01, 7.99, 45.21], [-4.73, 9.94, 44.93], [-2.71, 2.17, 44.25], [-1.66, 4.27, 44.13], [-3.28, 5.95, 43.75], [-1.88, 8.16, 43.69], [1.46, 2.32, 42.75], [-8.37, 5.44, 42.72], [1.24, 6.18, 42.34], [-0.22, 4.34, 42.21], [-4.14, 5.84, 41.53], [-5.37, 3.85, 41.25], [-4.19, 9.64, 40.91], [-5.33, 7.7, 40.69], [-2.39, 2.09, 40.36], [-1.15, 3.97, 40.15], [-2.49, 5.76, 39.8], [-1.21, 7.72, 39.53], [-7.63, 5.28, 38.84], [-6.59, 7.39, 38.72], [0.24, 3.72, 38.35], [1.65, 5.93, 38.28], [-3.46, 5.44, 37.35], [-4.85, 3.21, 37.31], [-3.68, 9.29, 36.93], [-5.14, 7.45, 36.8], [-0.62, 3.62, 36.13], [-1.84, 1.62, 35.84], [-0.66, 7.41, 35.5], [-1.81, 5.47, 35.29], [-7.31, 5.2, 34.95], [-6.07, 7.08, 34.74], [1.04, 3.53, 34.39], [2.32, 5.49, 34.12], [-4.11, 3.05, 33.44], [-3.06, 5.16, 33.32], [-4.69, 6.81, 32.92], [-3.28, 8.98, 32.97], [-0.03, 3.29, 31.97], [-1.37, 1.03, 31.92], [-0.24, 7.03, 31.5], [-1.75, 5.22, 31.3], [-5.19, 6.77, 30.5], [-6.64, 4.81, 30.61], [2.99, 5.2, 30.22], [1.83, 3.27, 30.08], [-3.96, 2.85, 29.48], [-2.72, 4.76, 29.25], [-4.03, 6.42, 28.44], [-2.95, 8.18, 29.43], [-0.3, 0.85, 28.14], [0.74, 3.08, 28.06], [-1.24, 4.27, 27.6], [0.48, 6.24, 28.07]], "largest_force_eV_per_A": 0.075}, "run_times": ["structure search with the learned potential PET-MAD and D3 (176 atoms): 400 s on 16 vCPUs (AMD EPYC).", "r²SCAN+rVV10 potentials and edges of a bulk crystal in our DFT code, 2 runs (12 to 16 atoms): 10 to 11 s each on 16 vCPUs (AMD EPYC).", "HSE06 band edges of a bulk crystal in our DFT code (12 atoms): 72 s on 16 vCPUs (AMD EPYC).", "HSE06 band edges of a bulk crystal in our DFT code (16 atoms): 12 s on 16 vCPUs (AMD EPYC).", "r²SCAN+rVV10 relaxation of a slab in our DFT code, 3 runs (80 to 176 atoms): 80 to 1,569 s each on 16 vCPUs (Intel Xeon).", "r²SCAN+rVV10 single point of a slab in our DFT code, 3 runs (80 to 176 atoms): 58 to 320 s each on 16 vCPUs (Intel Xeon)."]}